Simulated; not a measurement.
{"property": "local vibrational modes of a defect", "host": "4H-SiC", "formula": "SiC", "defect": "C on a site of Si paired with Sc on a site of Si", "symbol": "C_Si–Sc_Si", "charge": "-1", "space_group_of_the_host": "P6_3mc", "series": ["Local modes of C on a site of Si paired with another defect, in 4H-SiC", "Local modes of C_Si–Sc_Si in 4H-SiC, by charge", "Local modes of C_Si–Sc_Si(-1) across hosts"], "method": "Every value is calculated by DFT, and not measured, in the plane-wave PAW program VASP 6.6.1, and is in the meta-GGA r²SCAN unless it's under another method's name. The cell has 160 sites, on the lattice of r²SCAN in our DFT code, with one mean-value k-point, a cutoff of 500 eV and the PAW files C_GW_new, Sc_sv_GW and Si. Its charge has a uniform background, and its forces no correction for that. Each run began with a rough one in PBEsol, from neutral atoms, whose mismatch in charge can set off a BRMIX warning there. The form and spin that it starts from were the lowest at this charge in HSE06, in a search of many sites, shapes and spins in our DFT code, on an earlier build, in which this charge is stable for some Fermi levels. That leaves out states whose carrier spreads into the host's bands. Such a search misses a lower form in about 4% of cases. r²SCAN relaxed that start, and moved the light atom (C#1) by ±0.02 Å along three axes. The other force constants began as the perfect supercell's in r²SCAN, with guessed springs for new bonds. Those that a local mode needs were then calculated, by further moves along it, until at least 95% of it lay along calculated moves. That analysis is by our own code. To compare methods, r²SCAN, the screened hybrid HSE06 and the GGAs PBEsol and RPBE were each set to relax the defect in a cell of 96 sites with one k-point, and to move it there along the highest of those modes, up to three (only the highest of a degenerate set), allowing for a small change in their shape. All keep that one lattice. Each method's own would change its values. There is no dispersion term, spin–orbit coupling, temperature or zero-point expansion of the lattice.", "lab_check": "For modes of heavier atoms, r²SCAN passed a check against 45 measured lines in semiconductors, with none in an oxide. It found no mode for one. Its harmonic values of the rest were 2.0% off on average and 9% at worst, and its changes between defects in one host were 8% off, with the right sign in 269 of the 270 that were over 3%. HSE06 was about 2% off, and PBEsol and RPBE 3 to 4% too low. Over both H and heavier atoms, 45 isotope shifts were 4.6% off. Most of the measured lines were read in abstracts, reviews and tables, and no mode in a gap of the host's bands was among them.", "known_error": "Most defects' modes in such crystals differ by under 3% between this cell and a smaller one. But among those for which the smaller was given up, as here, they differed by up to 15%, and no cell larger than this one was tried. Harder PAW files at 950 eV changed 115 defects' modes by 0.5% on average and 7% at most. Moving every atom changed three defects' by at most 0.2%. A mode near a band's edge can count as local in one cell and not in another, and one can be missed if it's weakly localised, above all in a gap, or if it lies mostly on a displaced neighbour. Under 1,000 cm⁻¹ HSE06's values, which come from its forces, are now and then rough. ", "definitions": "A local mode here lies outside the perfect crystal's phonon bands (over 1% above their top, or in a gap and 2.5% clear of them), and has at least 30% of its kinetic energy on the light atoms and their neighbours. The defect's other atoms may have modes of their own, which are given apart, and only where they were calculated and lie over 2% above the bands. The point group is that of the atoms within about 3 Å of the defect, to 0.05 Å. Modes that it makes degenerate are given as one, at their mean, since the cell's shape and its k-points can split them, and can lower the point group too. Wavenumbers are harmonic unless they're called anharmonic, and are for each element's commonest isotope. Whether a mode shows in infrared absorption or Raman scattering isn't calculated. A light atom's force constants and own wavenumbers are with every other atom held, along its three principal axes, and aren't lines of a spectrum. Its quartiles are those of the wavenumbers among which its kinetic energy along that axis is shared once all atoms move. Inside the host's bands these are rough, since they rest mostly on the perfect crystal's force constants, and are no sharp lines. A small v is a vacancy.", "notes": ["A smaller cell, of 96 sites, was tried first and given up. A light atom's bond came out 0.9% off the search's.", "HSE06 has no value for a mode that may mix strongly with others in that method, or that it found unstable.", "PBEsol has no value for a mode that may mix strongly with others in that method, or that it found unstable.", "RPBE has no value for a mode that may mix strongly with others in that method, or that it found unstable."], "structure_in_r²SCAN": {"shape": "One Sc lies on a 4-fold site of Si, with 4 C at 2.10 to 2.15 Å. One C lies on a 4-fold site of Si, with 4 C at 1.60 to 1.71 Å. Those two atoms are 3.09 Å apart.", "point_group": "C1", "atoms_Å": {"C#1": "0.000 0.000 0.000", "C#2": "-1.205 0.856 -0.607", "C#3": "1.373 0.749 -0.532", "C#4": "-0.049 -0.029 1.705", "C#5": "-0.050 -1.617 -0.547", "Sc#6": "-3.092 -0.019 -0.080"}, "largest_force_left_eV/Å": 0.009}, "electrons_in_r²SCAN": {"net_spin_μB": 0, "least_gap_within_one_spin_at_the_k_point_eV": 2.59, "energies_of_other_net_spins_above_it_unrelaxed_with_96_sites_and_one_k_point_eV": {"2 μB": 2.65}}, "top_of_the_host's_phonon_bands_in_r²SCAN": "956 cm⁻¹, from the force constants of a perfect cell of 160 sites. Those lack the long-range field of the longest longitudinal optical waves, which may lie higher, or in a gap. Without that field a gap among the optical bands can also close, and a mode in it then isn't listed.", "local_modes": [{"r²SCAN_wavenumber_cm⁻¹": 714, "degeneracy": 1, "lies": "in the gap between the host's phonon bands, from 627 to 740 cm⁻¹", "motion": "It's mostly a motion of other atoms, with under a tenth of its kinetic energy on C#1.", "shares_of_its_kinetic_energy": {"C#3": 0.37, "C#4": 0.16, "C#1": 0.05}, "moves_for_a_longest_of_1": {"C#1": "-0.32 -0.15 0.12", "C#2": "0.14 -0.06 -0.10", "C#3": "0.67 0.73 -0.12", "C#4": "-0.56 -0.34 0.06", "C#5": "0.02 -0.19 -0.09"}, "changes_of_bonds_with_those_moves": {"C#1–C#2": -0.22, "C#1–C#3": 1.3}, "isotopes_in_r²SCAN": [{"change": "¹³C in place of ¹²C at C#1", "wavenumber_cm⁻¹": 713, "shift_cm⁻¹": -1.4}, {"change": "¹³C in place of ¹²C at C#3", "wavenumber_cm⁻¹": 700, "shift_cm⁻¹": -14.3}], "by_method_with_96_sites_and_one_k_point_cm⁻¹": {"r²SCAN": 713, "RPBE": 717}, "methods'_range_as_%_of_their_mean": 0.6}, {"r²SCAN_wavenumber_cm⁻¹": 710, "degeneracy": 1, "lies": "in the gap between the host's phonon bands, from 627 to 740 cm⁻¹", "motion": "It's mostly a motion of other atoms, with under a tenth of its kinetic energy on C#1.", "shares_of_its_kinetic_energy": {"C#5": 0.21, "C#3": 0.2, "C#4": 0.06}, "moves_for_a_longest_of_1": {"C#1": "-0.15 -0.07 0.02", "C#2": "0.12 0.04 0.25", "C#3": "0.53 -0.02 -0.83", "C#4": "0.38 0.28 0.25", "C#5": "-0.89 -0.09 0.45", "Sc#6": "0.00 -0.06 -0.05"}, "changes_of_bonds_with_those_moves": {"C#1–C#2": -0.23, "C#1–C#3": 0.87, "C#1–C#4": 0.2}, "by_method_with_96_sites_and_one_k_point_cm⁻¹": {"r²SCAN": 707, "HSE06": 717, "PBEsol": 697, "RPBE": 703}, "methods'_range_as_%_of_their_mean": 2.8}, {"r²SCAN_wavenumber_cm⁻¹": 680, "degeneracy": 1, "lies": "in the gap between the host's phonon bands, from 627 to 740 cm⁻¹", "shares_of_its_kinetic_energy": {"C#4": 0.22, "C#5": 0.2, "C#1": 0.14, "C#2": 0.11, "C#3": 0.03}, "moves_for_a_longest_of_1": {"C#1": "0.07 0.60 -0.51", "C#2": "-0.43 -0.41 0.36", "C#3": "-0.31 0.11 -0.12", "C#4": "0.07 0.12 0.99", "C#5": "0.14 -0.73 -0.57", "Sc#6": "0.14 -0.02 0.01"}, "changes_of_bonds_with_those_moves": {"C#1–C#2": -0.49, "C#1–C#3": -0.67, "C#1–C#4": 1.51, "C#1–C#5": 1.28}, "isotopes_in_r²SCAN": [{"change": "¹³C in place of ¹²C at C#1", "wavenumber_cm⁻¹": 677, "shift_cm⁻¹": -3.6}], "by_method_with_96_sites_and_one_k_point_cm⁻¹": {"r²SCAN": 678, "HSE06": 705, "PBEsol": 695}, "methods'_range_as_%_of_their_mean": 3.9}, {"r²SCAN_wavenumber_cm⁻¹": 666, "degeneracy": 1, "lies": "in the gap between the host's phonon bands, from 627 to 740 cm⁻¹", "motion": "It's mostly a motion of other atoms, with under a tenth of its kinetic energy on C#1.", "shares_of_its_kinetic_energy": {"C#2": 0.42, "C#4": 0.11, "C#5": 0.1, "C#3": 0.09, "Sc#6": 0.04}, "moves_for_a_longest_of_1": {"C#2": "0.68 0.56 -0.47", "C#3": "-0.05 -0.37 0.26", "C#4": "-0.20 -0.05 0.48", "C#5": "-0.26 -0.41 0.01", "Sc#6": "-0.15 -0.07 0.05"}, "changes_of_bonds_with_those_moves": {"C#1–C#3": -0.33, "C#1–C#4": 0.47, "C#1–C#5": 0.41}, "isotopes_in_r²SCAN": [{"change": "¹³C in place of ¹²C at C#2", "wavenumber_cm⁻¹": 654, "shift_cm⁻¹": -12.1}]}, {"r²SCAN_wavenumber_cm⁻¹": 652, "degeneracy": 1, "lies": "in the gap between the host's phonon bands, from 627 to 740 cm⁻¹", "motion": "It's mostly a motion of other atoms, with under a tenth of its kinetic energy on C#1.", "shares_of_its_kinetic_energy": {"C#5": 0.36, "C#4": 0.28, "C#1": 0.07}, "moves_for_a_longest_of_1": {"C#1": "0.00 0.30 0.32", "C#2": "0.01 0.05 0.02", "C#4": "0.11 0.12 -0.86", "C#5": "-0.14 -0.96 -0.24", "Sc#6": "-0.01 -0.04 -0.04"}, "changes_of_bonds_with_those_moves": {"C#1–C#4": -1.18, "C#1–C#5": 1.38}, "isotopes_in_r²SCAN": [{"change": "¹³C in place of ¹²C at C#1", "wavenumber_cm⁻¹": 651, "shift_cm⁻¹": -1.4}]}], "light_atoms_in_r²SCAN": [{"atom": "C#1", "neighbours_Å": {"C#2": 1.598, "C#3": 1.652, "C#4": 1.706, "C#5": 1.708}, "principal_axes": [{"axis": "-0.91 0.33 -0.25", "force_constant_eV/Å²": 24.6, "own_wavenumber_cm⁻¹": 747, "quartiles_cm⁻¹": [630, 770, 900]}, {"axis": "0.32 0.16 -0.93", "force_constant_eV/Å²": 19.9, "own_wavenumber_cm⁻¹": 672, "quartiles_cm⁻¹": [590, 620, 780]}, {"axis": "0.27 0.93 0.26", "force_constant_eV/Å²": 19.5, "own_wavenumber_cm⁻¹": 664, "quartiles_cm⁻¹": [580, 620, 780]}]}], "bonds_by_method_with_96_sites_and_one_k_point_Å": {"mean from C#1 to C#2 and C#3": {"r²SCAN": 1.622, "HSE06": 1.616, "PBEsol": 1.609, "RPBE": 1.616}}, "host_crystal": {"primitive_cell_Å": ["3.0779 0.0000 0.0000", "-1.5390 2.6655 0.0000", "0.0000 0.0000 10.0772"], "supercell_matrices": {"160 sites": [[0, 4, 0], [2, -1, -1], [-5, -2, 0]], "96 sites": [[4, 2, 0], [-2, 2, 0], [1, 2, 1]]}}, "run_times": ["r²SCAN relaxation, force constants and local modes, in VASP, in the small cell (96 atoms): 5,286 s on 16 vCPUs (Intel Xeon).", "r²SCAN relaxation, force constants and local modes, in VASP, in the main cell (160 atoms): 16,622 s on 16 vCPUs (AMD EPYC).", "r²SCAN relaxation and displacements, in VASP, in the small cell (96 atoms): 889 s on 16 vCPUs (AMD EPYC).", "HSE06 relaxation and displacements, in VASP, in the small cell (96 atoms): 1,832 s on 32 vCPUs (AMD EPYC).", "PBEsol relaxation and displacements, in VASP, in the small cell (96 atoms): 350 s on 16 vCPUs (Intel Xeon).", "RPBE relaxation and displacements, in VASP, in the small cell (96 atoms): 244 s on 16 vCPUs (AMD EPYC).", "r²SCAN single point at another spin, in VASP, in the small cell (96 atoms): 216 s on 16 vCPUs (Intel Xeon)."]}